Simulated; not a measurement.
{"formula": "RbNaV2O6", "space_group": "C2/c", "property": "effective masses", "method": {"name": "r²SCAN without spin–orbit coupling or phonons, as the bare bands' conductivity masses, averaged over each edge's carriers at 300 K", "program": "The DFT code and BoltzTraP2 26.3.1"}, "notes": ["A carrier's mass is the harmonic mean over directions.", "The distance to the next band is the least at one k-point, among the states within 0.1 eV of the edge.", "Values are capped at 50 mₑ. A heavier mass is only rough, and the interpolation's noise can make it far too light.", "Coordinates of k are in the reciprocal axes of the conventional cell.", "The remaining notes are on the crystal's structure and ground state.", "In a chromate or an alkali metal's vanadate, the gap in r²SCAN can be too wide, as four were by 15 to 23% in our tests."], "caution": "Some of these results are doubtful; see the notes after them.", "structure": {"cell": {"a": 10.62, "b": 10.361, "c": 5.821, "beta": 103.24}, "sites": [["Rb", "4e", 0, 0.1979, 0.25], ["Na", "4e", 0, 0.5968, 0.25], ["V", "8f", 0.2158, 0.0825, 0.793], ["O", "8f", 0.1251, 0.421, 0.1419], ["O", "8f", 0.1557, 0.0118, 0.0302], ["O", "8f", 0.1605, 0.2297, 0.7376]], "relaxed_in": "r²SCAN", "starting_structure": "a guess, made by putting other elements into another crystal's structure, and relaxing or resizing it with learned potentials"}, "values": {"electron_mass_mₑ": 11, "electron_masses_by_direction_mₑ": {"at 3° from the normal to the ab plane": 6.6, "along b": 10, "at 3° from a": 28}, "electron_density_of_states_mass_mₑ": 13, "effective_density_of_conduction_states_at_300_K_per_cm3": 1.1e+21, "conduction_bottom_at": "near k = (0.67, 0, −0.32)", "distance_to_the_next_conduction_band_eV": 0.0, "hole_mass_mₑ": 19, "hole_masses_by_direction_mₑ": {"at 6° from a": 9.2, "at 6° from the normal to the ab plane": 34, "along b": "over 50"}, "hole_density_of_states_mass_mₑ": 23, "effective_density_of_valence_states_at_300_K_per_cm3": 2.7e+21, "valence_top_at": "near k = (1.04, 0, −0.3)", "distance_to_the_next_valence_band_eV": 0.0}, "ground_state": {"method": "r²SCAN", "program": "dft", "energy_above_hull_meV_per_atom": 0, "magnetic_order": "none"}, "notes_on_the_results": {"notes": ["Holes, whose edge lies at a point near k = (1.04, 0, −0.3): 9.19 mₑ at 6° from a, 34.4 at 6° from the normal to the ab plane and 57 along b, with a harmonic mean of 19.3. Their density-of-states mass, with all bands and valleys, is 22.9 mₑ. At the edge's own wavevector, the next band lies 0.04 eV lower. Among the states within 0.1 eV of the edge, that vertical distance falls to zero."], "on_the_method": {"known_error": "We have no test on bands as narrow as its electrons' and holes', whose masses depend strongly on the functional, and whose real carriers often hop as small polarons."}}, "run_times": {"this_property": ["r²SCAN single point with band energies, 5 runs (20 atoms, 30 k-points): from 14 s (bands at 264 k-points) to 22 s (bands at 320 k-points) on 16 vCPUs (AMD EPYC), summing to 88 s.", "r²SCAN single point with band energies, 2 runs (20 atoms, 30 k-points): 12 s (bands at 2 k-points) and 15 s (bands at 19 k-points) on 4 vCPUs (AMD EPYC).", "BoltzTraP2, band interpolation and Boltzmann transport (20 atoms, 11 bands, 603 irreducible k-points): 29 s on 4 vCPUs (Intel Xeon).", "Together these used 27 vCPU-minutes."]}}